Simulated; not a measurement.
{"title": "Ordered monolayers of R–PO(OH)₂ (R = 11-hydroxyundecyl) on bare Ag(111)", "method": "Plane-wave PAW DFT in VASP 6.6.1, at 0 K with no vibrations. rev-vdW-DF2 relaxed the structures, and r²SCAN+rVV10, optB88-vdW and BEEF-vdW are single points on those. The three vdW-DFs use VASP's recommended PAW datasets at 500 eV, and r²SCAN+rVV10 harder ones at 600 eV. The single points have real-space projectors, a dipole correction and on a metal a finer mesh of k-points than the relaxations. Smearing is Gaussian, of 0.15 eV on a metal and otherwise 0.03, and energies are extrapolated to none. At each density, rigid molecules with extended chains were packed from random starts, the learned potential PET-MAD-S with D3 relaxed and varied the best of those, and DFT relaxed the lowest few. The free molecule is the lowest of up to four conformers, with its chain extended. A second search on the potential began from the lowest arrangements of the heads and their protons that it had found with ethyl tails.", "known_errors": "This kind of calculation missed our marks against measured monolayers, each of which was compared at its measured density, or else at the one with the lowest energy per molecule. For 33 layers the change of work function was off by 0.5 to 0.6 eV (69 to 87%, by the functional), mostly too negative, which is about as poor as guessing one value. Only 8 of those were measured from a clean face, and there rev-vdW-DF2 was off by 0.4 eV (56%). The tilts of 22 were off by 23° (109%), mostly too large. The thicknesses of 13 were off by 18%, and the densities of 18 by 19%, both mostly too small. The energies are unchecked. A second, harder search of 55 random layers found a packing over 0.1 eV lower for 3 of them, by up to 0.3 eV (16%). It moved their changes of work function, which depend strongly on the packing, by about 0.14 eV (12%) on average, and by up to 1.6 eV. Finer k-points moved 16 layers' energies by at most 0.02 eV (0.3% on average). The layer is a perfect crystal with at most three molecules in its cell, on a flat face. So small a cell can space the heads unevenly, which overstates a layer's crowding. A real layer has disordered chains, domains and pinholes, and may rebuild the face, as thiolates do on Cu, Ag and Au by binding adatoms. The search started from the stated form of the head, with acidic protons free to move, so another form may be lower. No barrier to forming the layer, or to its falling apart, was calculated. The energies leave out the entropy that a gas loses on binding, and any solvent, so they don't by themselves say which density forms. ", "face": {"name": "bare Ag(111)", "made": "The slab was cut from the bulk crystal, with 4 atomic layers. The lowest 2 are held at the bulk's places. It keeps the lattice constants of r²SCAN+rVV10, and was relaxed again in each layer's own cell."}, "molecule": {"formula": "C₁₁H₂₅O₄P", "smiles": "OP(=O)(O)CCCCCCCCCCCO", "R": "11-hydroxyundecyl"}, "equation": "R–PO(OH)₂ → RPO₃H* + ½ H₂", "notation": "* marks what is on the face, and a negative energy is downhill from the clean face and the gas. A tilt is from the face's normal, and the thickness runs from the clean face's highest atom to each molecule's highest, both other than H, and is averaged over the cell's molecules. The change of work function is that of the vacuum level over the face, against that under the slab.", "layers": [{"molecules_per_nm²": 4.63, "area_per_molecule_Å²": 21.6, "molecules_in_the_cell": 1, "k_points": "10×10", "energy_of_the_equation_per_molecule_eV": {"rev-vdW-DF2": -1.98, "r²SCAN+rVV10": -2.33, "optB88-vdW": -2.55, "BEEF-vdW": -1.32}, "energy_per_area_in_rev-vdW-DF2_eV_per_nm²": -9.2, "change_of_work_function_eV": {"rev-vdW-DF2": -0.3, "r²SCAN+rVV10": -0.24, "optB88-vdW": -0.3, "BEEF-vdW": -0.07}, "work_function_of_the_clean_slab_eV": {"rev-vdW-DF2": 4.77, "r²SCAN+rVV10": 4.53, "optB88-vdW": 4.8, "BEEF-vdW": 4.65}, "tilt_of_each_tail_degrees": [38], "thickness_Å": 14.9, "gauche_bonds_within_the_cell's_tails": 0, "each_molecule's_bonds_to_the_face_Å": ["O–Ag 2.26, O–Ag 2.40, O–Ag 2.54"], "packings_relaxed_with_the_potential": 227, "DFT's_other_packings_above_it_eV_per_molecule": [0.0, 0.0]}, {"molecules_per_nm²": 3.97, "area_per_molecule_Å²": 25.2, "molecules_in_the_cell": 2, "k_points": "4×9", "energy_of_the_equation_per_molecule_eV": {"rev-vdW-DF2": -2.03, "r²SCAN+rVV10": -2.34, "optB88-vdW": -2.57, "BEEF-vdW": -1.48}, "energy_per_area_in_rev-vdW-DF2_eV_per_nm²": -8.1, "change_of_work_function_eV": {"rev-vdW-DF2": 0.14, "r²SCAN+rVV10": 0.19, "optB88-vdW": 0.17, "BEEF-vdW": 0.33}, "work_function_of_the_clean_slab_eV": {"rev-vdW-DF2": 4.8, "r²SCAN+rVV10": 4.55, "optB88-vdW": 4.81, "BEEF-vdW": 4.67}, "tilt_of_each_tail_degrees": [46, 45], "thickness_Å": 13.6, "gauche_bonds_within_the_cell's_tails": 0, "each_molecule's_bonds_to_the_face_Å": ["O–Ag 2.33, O–Ag 2.38, O–Ag 2.43, O–Ag 2.45", "O–Ag 2.33, O–Ag 2.37"], "packings_relaxed_with_the_potential": 240, "DFT's_other_packings_above_it_eV_per_molecule": [0.01, 0.08, 0.08, 0.09]}, {"molecules_per_nm²": 3.47, "area_per_molecule_Å²": 28.8, "molecules_in_the_cell": 1, "k_points": "7×8", "energy_of_the_equation_per_molecule_eV": {"rev-vdW-DF2": -1.97, "r²SCAN+rVV10": -2.26, "optB88-vdW": -2.51, "BEEF-vdW": -1.48}, "energy_per_area_in_rev-vdW-DF2_eV_per_nm²": -6.9, "change_of_work_function_eV": {"rev-vdW-DF2": -0.09, "r²SCAN+rVV10": -0.05, "optB88-vdW": -0.06, "BEEF-vdW": 0.09}, "work_function_of_the_clean_slab_eV": {"rev-vdW-DF2": 4.81, "r²SCAN+rVV10": 4.56, "optB88-vdW": 4.82, "BEEF-vdW": 4.68}, "tilt_of_each_tail_degrees": [52], "thickness_Å": 12.1, "gauche_bonds_within_the_cell's_tails": 0, "each_molecule's_bonds_to_the_face_Å": ["O–Ag 2.34, O–Ag 2.34, O–Ag 2.52"], "packings_relaxed_with_the_potential": 236, "DFT's_other_packings_above_it_eV_per_molecule": [0.01, 0.01, 0.06]}], "between_the_densities": {"molecules_per_nm²_with_the_lowest_energy_per_molecule": {"rev-vdW-DF2": 3.97, "r²SCAN+rVV10": 3.97, "optB88-vdW": 3.97, "BEEF-vdW": 3.97}, "one_density_is_within_0.05_eV_of_the_lowest_in_every_method": true, "energy_of_each_added_molecule_eV": {"from 3.47 to 3.97 per nm²": {"rev-vdW-DF2": -2.4, "r²SCAN+rVV10": -2.9, "optB88-vdW": -3.0, "BEEF-vdW": -1.5}, "from 3.97 to 4.63 per nm²": {"rev-vdW-DF2": -1.7, "r²SCAN+rVV10": -2.3, "optB88-vdW": -2.4, "BEEF-vdW": -0.4}}, "note": "An added molecule's energy is a small difference between two layers, which magnifies their errors several times."}, "structure_of_one_layer": {"molecules_per_nm²": 4.63, "cell_Å": [[-4.324, 2.496, 0.0], [0.0, -4.993, 0.0], [0.0, 0.0, 42.0]], "atoms_Å": ["Ag -1.44 -0.83 1.00 held", "Ag 0.00 -1.66 3.35 held", "Ag -2.90 0.01 5.74", "Ag -1.50 -0.81 8.00", "Ag -2.88 1.66 1.00 held", "Ag -1.44 0.83 3.35 held", "Ag 0.00 0.01 5.72", "Ag -2.89 1.69 8.13", "Ag 0.00 -3.33 1.00 held", "Ag -2.88 -1.66 3.35 held", "Ag -1.45 -2.51 5.75", "Ag -0.01 -3.29 8.09", "O -0.33 -0.89 9.94", "P -0.40 0.34 10.86", "O 0.49 1.50 10.42", "O -1.93 0.86 10.89", "C -0.00 -0.15 12.55", "C -0.99 -1.16 13.14", "C -0.55 -1.68 14.51", "C -1.54 -2.63 15.16", "C -1.08 -3.16 16.51", "C -2.07 -4.12 17.17", "C -1.59 -4.64 18.53", "C -2.58 -5.60 19.19", "C -2.12 -6.12 20.55", "C -3.08 -7.12 21.18", "C -2.59 -7.64 22.52", "O -3.39 -8.72 23.04", "H -2.63 0.14 10.78", "H 0.04 0.77 13.17", "H 1.02 -0.57 12.51", "H -1.11 -2.01 12.43", "H -1.99 -0.70 13.22", "H 0.44 -2.18 14.41", "H -0.37 -0.82 15.18", "H -1.74 -3.49 14.48", "H -2.52 -2.12 15.27", "H -0.10 -3.67 16.39", "H -0.89 -2.31 17.19", "H -3.04 -3.61 17.30", "H -2.26 -4.97 16.49", "H -0.62 -5.15 18.40", "H -1.40 -3.79 19.20", "H -3.56 -5.10 19.30", "H -2.76 -6.46 18.51", "H -1.12 -6.59 20.44", "H -1.98 -5.26 21.24", "H -3.23 -7.98 20.50", "H -4.07 -6.64 21.31", "H -2.53 -6.81 23.25", "H -1.57 -8.06 22.41", "H -4.28 -8.37 23.25"]}, "run_times": ["rev-vdW-DF2 relaxation of a molecule in VASP, with the learned potential PET-MAD-S choosing the steps, 4 runs (41 atoms): 391 to 635 s each on 32 vCPUs (AMD EPYC).", "single points of a molecule in VASP, in rev-vdW-DF2, optB88-vdW, BEEF-vdW (41 atoms): 490 s on 32 vCPUs (AMD EPYC).", "single points of a molecule in VASP, in r²SCAN+rVV10 (41 atoms): 431 s on 32 vCPUs (AMD EPYC).", "rev-vdW-DF2 relaxation of a molecule in VASP, with the learned potential PET-MAD-S choosing the steps (2 atoms): 160 s on 8 vCPUs (AMD EPYC).", "single points of a molecule in VASP, in rev-vdW-DF2, optB88-vdW, BEEF-vdW (2 atoms): 206 s on 8 vCPUs (AMD EPYC).", "single points of a molecule in VASP, in r²SCAN+rVV10 (2 atoms): 183 s on 8 vCPUs (AMD EPYC).", "search over packings with the learned potential PET-MAD-S and D3, 12 runs (24 to 56 atoms): 135 to 628 s each on 16 vCPUs (AMD EPYC, Intel Xeon).", "rev-vdW-DF2 relaxation in VASP, with the learned potential PET-MAD-S choosing the steps, 13 runs (52 to 108 atoms): 470 to 2,867 s each on 32 vCPUs (AMD EPYC, Intel Xeon).", "rev-vdW-DF2 relaxation in VASP, with the learned potential PET-MAD-S choosing the steps, 6 runs (12 to 28 atoms): 404 to 914 s each on 16 vCPUs (AMD EPYC, Intel Xeon).", "single points in VASP, in rev-vdW-DF2, optB88-vdW, BEEF-vdW, 3 runs (52 to 108 atoms): 1,205 to 2,221 s each on 32 vCPUs (AMD EPYC, Intel Xeon).", "single points in VASP, in r²SCAN+rVV10, 6 runs (12 to 108 atoms): 882 to 4,773 s each on 32 vCPUs (AMD EPYC, Intel Xeon).", "single points in VASP, in rev-vdW-DF2, with spin, 3 runs (52 to 108 atoms): 380 to 501 s each on 32 vCPUs (AMD EPYC).", "single points in VASP, in rev-vdW-DF2, optB88-vdW, BEEF-vdW, 3 runs (12 to 28 atoms): 939 to 2,211 s each on 16 vCPUs (AMD EPYC).", "search over packings with the learned potential PET-MAD-S and D3, 6 runs (52 to 108 atoms): 248 to 918 s each on 32 vCPUs (AMD EPYC, Intel Xeon)."]}